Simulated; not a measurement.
{"reaction": "TaH3Cp2 + AlCl3 → TaH2Cp2Cl + AlHCl2", "what": "Exchange of ligands in the gas: H on Ta changes places with Cl on the Al of AlCl3.", "abbreviations": {"Cp": "cyclopentadienyl, C5H5"}, "about": "One reaction of two uncharged molecules in the gas. The first is a precursor for atomic layer or chemical vapour deposition, a fragment of one or the product of its earlier exchanges, and the other a co-reactant, etchant, by-product or radical that it may meet. Such reactions run where doses overlap, and are only analogues of those on a surface. The reaction was listed by rule, so the same pair may react faster in another way, and its molecules may never have been made. Each is taken as a monomer, though some, such as BH3 and many of Al's, dimerise. Formulas show which atoms are joined, and no multiple bonds.", "method": {"program": "PySCF 2.15.1, in Gaussian basis sets with density fitting. Elements beyond Kr have scalar-relativistic core potentials, and lighter ones no relativity.", "search": "The learned potential OrbMol-v2 searched each molecule's shapes, conformers and spins. It sought the path from random guesses with the bonds half made, and by drawing the free molecules together, and followed each saddle down on both sides. Isomers of one complex are taken to interconvert freely.", "structures": "The lowest few forms of each molecule and the lowest path's saddles were relaxed in ωB97X-D3(BJ), in def2-TZVP with def2-SVP on C and H. So were that path's intermediates, and the reactants' complex and the deepest one where the potential binds them by over 34 kJ/mol, in one whole spin. That functional also gave the harmonic vibrations (by finite differences), the dipoles, the Mayer bond orders and the Hirshfeld charges, whose free atoms are spherical, spin-restricted Hartree–Fock ones.", "energies": "Single points on those structures in def2-TZVPD, with no counterpoise correction. ωB97M-V is the main method, and each molecule has the spin that is lowest in it. Open shells are unrestricted, and so is a singlet saddle, pair's complex or molecule with a partly filled d shell, where ωB97X-D3(BJ) finds that lower. Those states were tested for stability only in that functional, from which the others start. The d⁰ molecules of Cr, Ru and Os were tested too, unless a doubt says otherwise, but are taken as open shells only where all four functionals prefer that by 8 kJ/mol or more, since exact exchange favours it. Other singlet molecules are restricted and untested. r²SCAN has no exact exchange, and usually puts barriers too low. Spin–orbit coupling is left out, but for the levels of free O, OH and halogen atoms, which are from separate first-order PBE0 runs in our DFT code.", "thermal_terms": "Ideal gases at 1 bar, of rigid rotors with unscaled harmonic vibrations, each in one conformer. The entropy of modes under about 100 cm⁻¹ is damped by Grimme's formula. All the methods share these terms.", "rates": "Transition-state theory from the free reactants over each saddle, with Eckart's tunnelling. That is in series with their meeting, as hard spheres 5 Å across, and with the products' parting, by detailed balance with such a meeting (or for a single product, with its falling apart at kT/h). They're forward rates, in the limit of high pressure, with any complex in a steady state. An error of 10 kJ/mol changes one eightfold at 300 °C. The shared entropies' error can be tenfold too, and isn't in the spread."}, "known_errors": ["Against measurements on small molecules, ωB97M-V missed three of our five marks. Its reaction enthalpies are off by 7 kJ/mol on average (8%) in 27 cases with no transition metal, which passed, and by 20 (24%) in 14 with one, which missed. Its 16 rates of abstraction are off threefold on average, which passed. Its 12 other rates are off twentyfold, and their changes between like cases by 106%, which missed. The worst are its only two of transition metals: Ti(NMe2)4 with NH3 is ten million times too slow, for no known reason, and Fe(CO)4 with H2, which changes spin, 20,000 times too fast. Its 20 activation energies are off by 7 kJ/mol (42%), which missed. In that order CCSD(T), which lacks that Ti case, is off by 6%, 16%, elevenfold, eightfold and 21%. Four more cases have no calculated rate. Nearly all the rates are of silanes and germanes, and none is of Mo, W, Ru, Rh or Ir, nor of an exchange between centres, a silylation, an addition to an oxo or a transfer of O.", "In 47 random cases with a rate, most of them small, a separate search from other random starts gave one over ten times higher in 1 (2%), by 300,000 times, and over ten times lower in 2.", "DFT refines only the potential's lowest saddle for a stage, unless that fails. "], "molecules": {"TaH3Cp2": {"spin": "singlet", "reacting_bonds": ["Ta–H 1.77 Å, order 0.92"], "charges_e": ["Ta +0.25"], "dipole_D": 2.84, "symmetry_number": 2}, "AlCl3": {"spin": "singlet", "reacting_bonds": ["Al–Cl 2.07 Å, order 1.27"], "charges_e": ["Al +0.54"], "dipole_D": 0.0, "symmetry_number": 6}, "TaH2Cp2Cl": {"spin": "singlet", "reacting_bonds": ["Ta–Cl 2.49 Å, order 0.84"], "charges_e": ["Ta +0.35"], "dipole_D": 5.29, "symmetry_number": 1}, "AlHCl2": {"spin": "singlet", "reacting_bonds": ["Al–H 1.56 Å, order 0.96"], "charges_e": ["Al +0.54"], "dipole_D": 1.08, "symmetry_number": 2}}, "reaction_enthalpy_at_298_K_kJ_mol": {"ωB97M-V": 59.3, "PW6B95-D3(BJ)": 55.8, "PBE0-D3(BJ)": 60.5, "r²SCAN-D4": 63.9, "range": "8.1 kJ/mol, 14% of their mean size", "signs": "agree"}, "of_which_zero_point_kJ_mol": -0.8, "reaction_entropy_at_298_K_J_mol_K": 11.5, "ωB97M-V_reaction_free_energy_at_1_bar_kJ_mol": {"100 °C": 55.1, "200 °C": 54.0, "300 °C": 52.9, "400 °C": 51.8}, "paths": [{"whole_spin": "singlet", "tries": 104, "path": "The lowest found. A lower one may exist.", "stages": [{"saddle_between": "the reactants' complex and the products' complex, by descents on the potential, whose saddle is like this one", "imaginary_mode_cm-1": "220i", "enthalpy_over_the_free_reactants_at_298_K_kJ_mol": {"ωB97M-V": 2.9, "PW6B95-D3(BJ)": -9.0, "PBE0-D3(BJ)": -4.0, "r²SCAN-D4": 3.0, "range": "12.0 kJ/mol, of values near zero", "signs": "differ"}, "of_which_zero_point_kJ_mol": 5.3, "entropy_at_298_K_J_mol_K": -175.7, "parting": ["Ta–H 2.35 Å, order 0.32", "Al–Cl 2.15 Å, order 0.93"], "forming": ["Ta–Cl 3.24 Å, order 0.27", "Al–H 1.60 Å, order 0.61"], "other_bonds_between_the_two": ["Ta–Al 3.51 Å, order 0.17"], "charge_on_the_first_reactants_atoms_e": 0.42, "structure_Å": "Ta 0.00 0.00 0.00; C 1.66 -1.31 -1.16; H 2.59 -0.85 -1.48; C 0.43 -1.34 -1.90; H 0.29 -0.97 -2.91; C -0.53 -2.02 -1.12; H -1.55 -2.28 -1.42; C 0.08 -2.37 0.13; H -0.39 -2.90 0.95; C 1.44 -1.96 0.07; H 2.17 -2.07 0.87; C -0.29 1.65 -1.67; H -0.29 1.40 -2.73; C 0.84 2.07 -0.90; H 1.87 2.14 -1.25; C 0.38 2.37 0.40; H 1.01 2.68 1.24; C -1.01 2.10 0.47; H -1.65 2.23 1.34; C -1.44 1.69 -0.83; H -2.46 1.50 -1.14; H -1.65 -0.38 -0.23; H 2.16 0.47 0.81; H -1.12 -0.37 1.28; Al 2.56 0.44 2.36; Cl 4.01 -1.09 2.68; Cl 0.64 -0.10 3.17; Cl 3.14 2.40 2.96"}], "lowest_complexes_found": [{"what": "the reactants' complex", "enthalpy_over_the_free_reactants_at_298_K_kJ_mol": {"ωB97M-V": -130.9, "PW6B95-D3(BJ)": -139.8, "PBE0-D3(BJ)": -136.0, "r²SCAN-D4": -125.7, "range": "14.1 kJ/mol, 11% of their mean size", "signs": "agree"}, "entropy_at_298_K_J_mol_K": -172.3, "parting": ["Ta–H 1.81 Å, order 0.57", "Al–Cl 2.13 Å, order 1.05"], "forming": ["Ta–Cl 3.90 Å, order 0.05", "Al–H 1.67 Å, order 0.37"], "other_bonds_between_the_two": ["Ta–Al 3.27 Å, order 0.26"], "charge_on_the_first_reactants_atoms_e": 0.36}]}], "rates": {"°C": [100, 200, 300, 400], "log10_rate_constant_cm3_per_molecule_and_s": {"ωB97M-V": [-17.3, -16.1, -15.9, -15.8], "PW6B95-D3(BJ)": [-16.8, -15.3, -14.9, -14.9], "PBE0-D3(BJ)": [-17.5, -15.8, -15.3, -15.3], "r²SCAN-D4": [-18.0, -16.3, -15.9, -15.8], "range": [1.2, 1.0, 1.0, 0.9]}, "ωB97M-V_log10_chance_per_collision": [-7.7, -6.5, -6.4, -6.3], "ωB97M-V_limited_at_300_°C_by": "a saddle", "ωB97M-V_tunnelling_factor_at_the_highest_saddle": [1.0, 1.0, 1.0, 1.0]}, "doubts": ["Some of these results are doubtful; see the notes after them."], "notes_on_the_results": {"doubts": ["Its highest saddle lies below the free reactants in electronic energy, where transition-state theory overstates the rate. No barrier was sought on the way into the complex before it.", "At 100 °C and 1 bar a complex's free energy in ωB97M-V is 66 kJ/mol under both the free reactants' and the products'. So once collisions have cooled it the pair can be held there, and the products may come far more slowly than this rate, which counts only free reactants."]}, "run_times": ["search over shapes, conformers and spins, with the learned potential OrbMol-v2, 4 runs (4 to 24 atoms): 13 to 236 s each on 4 vCPUs (AMD EPYC).", "ωB97X-D3(BJ) relaxations and vibrations, and single points in four functionals, in PySCF, 2 runs (24 atoms): 2,384 to 2,436 s each on 8 vCPUs (AMD EPYC).", "ωB97X-D3(BJ) relaxations and vibrations, and single points in four functionals, in PySCF, 2 runs (4 atoms): 53 to 68 s each on 4 vCPUs (AMD EPYC).", "search for a reaction's path, with the learned potential OrbMol-v2 (28 atoms): 1,682 s on 16 vCPUs (AMD EPYC).", "ωB97X-D3(BJ) saddle search and vibrations, and single points in four functionals, in PySCF (28 atoms): 5,480 s on 16 vCPUs (AMD EPYC).", "ωB97X-D3(BJ) relaxation of a complex, its vibrations, and single points in four functionals, in PySCF (28 atoms): 12,495 s on 16 vCPUs (Intel Xeon)."]}